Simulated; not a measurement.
{"material": "P6₃/mmc MnBi(10-10) on Fd-3m Mg₂GeO₄(110)", "family": "metals on semiconductors and insulators", "design": {"substrate": "Mg2GeO4", "film": "MnBi", "fit": 1}, "method": "One abrupt interface between two stoichiometric slabs in vacuum, at 0 K, with the film strained to the substrate. Indices are on the axes of each space group's standard setting. Each crystal was relaxed beforehand in r²SCAN+rVV10 in VASP. The learned potential PET-MAD ranked its faces and endings, and with D3 chose the arrangement, and but for magnetic metals and some other magnets set the film's thinning and inner displacements and each slab's far face, which DFT holds as they are. r²SCAN+rVV10 in our DFT code (PAW, 480 eV, dipole correction) relaxed up to 6 Å on each side of the interface, and the same atoms of each slab alone, for up to three pairs of endings. The values are those of the pair with the highest work of separation less the cost of its two cuts, which is the potential's less what the bare slabs gain in DFT. Band edges are those of the unstrained bulk crystals in HSE06, plus any spin–orbit shift from r²SCAN in VASP, lined up by the atoms' potentials in each slab's middle, and followed to the interface along any field there.", "check_against_measurements": {"summary": "The barriers were compared with published measurements on 249 pairs, whatever face was measured and with a pair's two barriers related by its measured gap, and were 0.45 eV off for electrons and 0.53 for holes (root mean square), with the largest misses on wide gaps. Their differences between two substrates under one metal beat predicting none, though for electrons only narrowly without the gaps of over 5 eV, but those between two metals on one substrate didn't: they were 0.44 eV off against 0.38, though 70% of those measured at 0.2 eV or more had the right sign. The works were compared with those of 62 pairs, mostly from liquid drops on ceramics or glass and then raised by 28% (the median by which the solid metals' calculated surface energies exceed their liquids' measured surface tensions), and were 0.76 J/m² too high on average, most of all on nitrides, SiC and diamond, and their differences were worse than predicting none (1.04 against 0.54 J/m²). The dipole is unchecked. Where two metals' barriers were calculated to differ by 0.65 eV or more, the measured difference was typically a third of that, so a ranking of metals is the calculation's, and may not hold in real contacts. The 25 electron barriers that were calculated at 0.6 eV or less, with 1.5 eV or more for holes, were 0.5 eV too low on average. About a fifth of the library was added after this comparison: most of its magnets, ordered alloys and semimetals, every crystal of over 24 atoms, and those with Pr, Nd or a noble gas. Eleven electron barriers with those metals, seven of them Cr's, were then 0.77 eV off, or 0.43 without Cr on BN, which was 2.2 eV too low. Three more were stopped unfinished.", "properties": {"electron barrier": {"bar": "missed, with an error in a change of substrate of 0.63 eV, against a bar of 0.40 and 1.31 for predicting no change", "least_change_taken_as_resolved": "0.65 eV"}, "hole barrier": {"bar": "missed, with an error in a change of substrate of 0.80 eV, against a bar of 0.40 and 1.71 for predicting no change", "least_change_taken_as_resolved": "0.8 eV"}}, "failed": {"a barrier's change between two metals on one substrate": "an error of 0.44 eV, against a bar of 0.40 and 0.38 for predicting no change", "work of separation": "an error in a change of 1.04 J/m², against a bar of 0.45 and 0.54 for predicting no change"}}, "known_limit": "Against measurements of liquid metals on crystals with a gap, this method's works of separation did worse than predicting no change. They are those of ideal, clean faces, and can be many times the measured ones, above all on diamond, SiC and nitrides. Our DFT code often warns that a k-mesh, which is shifted off Γ, lacks the crystal's symmetry. For 107 bulk crystals with that warning, the HSE06 gaps were within 0.1 eV of VASP's. Its effect on the slabs is untested.", "warnings": ["r²SCAN often makes a magnetic metal's moments too large, as it may MnBi's.", "Nothing tests how far the two crystals would react in time, or whether this interface could be grown. Other faces, endings or oxygen contents can give very different values."], "caution": "Some of these results are doubtful; see the notes after them.", "substrate": {"formula": "Mg2GeO4", "space_group": "Fd-3m", "lattice_lengths_A": [8.221, 8.221, 8.221], "face": "(110)", "cells_in_the_ending": 1, "outer_planes_before_relaxing": "MgO₂, Mg₂Ge₂O₄ at 1.5 Å, Mg₂O₄ at 2.9 Å (the cut goes through a plane of Mg₂O₄, and leaves it partly filled, with MgO₂)", "on_the_relaxed_bare_face": "each element's outermost atom lies at a depth of 0.0 Å for Mg, 0.2 Å for O and 1.2 Å for Ge", "hse06_gap_eV": 5.25, "r2scan_rvv10_gap_without_spin_orbit_coupling_eV": 4.12, "spin_orbit_coupling_included": true, "bare_ionisation_energy_eV": 8.12, "bare_electron_affinity_eV": 2.87}, "film": {"formula": "MnBi", "space_group": "P6_3/mmc", "lattice_lengths_A": [4.28, 4.28, 5.998], "face": "(10-10)", "cells_in_the_ending": 1, "outer_planes_before_relaxing": "Bi, Mn₂ at 1.2 Å, Bi at 2.5 Å", "on_the_relaxed_bare_face": "each element's outermost atom lies at a depth of 0.0 Å for Bi and 1.4 Å for Mn", "note": "The lattice lengths are the unstrained crystal's, and the bare levels the strained film's.", "bare_work_function_eV": 4.42}, "fit": "2 cells of MnBi(10-10) on 1 of Mg₂GeO₄(110), with [0001] along [1-10], in 47.8 Å² and 130 atoms; the film is strained by −3.1% and −4.0% in the plane and +3.9% along its normal", "values": {"electron_barrier_eV": 1.19, "hole_barrier_eV": 4.06, "work_of_separation_J_per_m2": 1.31, "shortest_distance_across_A": 1.94, "interface_dipole_eV": 0.37}, "standard_errors": {}, "definitions": {"electron_barrier_eV": "The substrate's conduction edge less the Fermi level.", "hole_barrier_eV": "The Fermi level less the substrate's valence edge.", "work_of_separation_J_per_m2": "The energy to part the interface into two relaxed slabs, with the film still strained.", "shortest_distance_across_A": "The shortest distance between an atom of the substrate and one of the film.", "interface_dipole_eV": "How far joining raises the film's levels against the substrate's, from where a common vacuum level puts them."}, "search": ["the learned potential PET-MAD, with D3's dispersion, relaxed 32 placings of 2 pairs of endings, and has a work of separation of 1.93 J/m² for this one", "Mg₂GeO₄ ends, before relaxing and in one cell of its face, in MgO₂, Mg₂Ge₂O₄ at 1.5 Å, Mg₂O₄ at 2.9 Å (the cut goes through a plane of Mg₂O₄, and leaves it partly filled, with MgO₂)", "MnBi ends, before relaxing and in one cell of its face, in Bi, Mn₂ at 1.2 Å, Bi at 2.5 Å", "the potential has no spin, and was given Ti in place of Mn", "in the search, magnetic MnBi kept its bulk's structure throughout"], "other_endings": ["in the same DFT with Mg₂GeO₄ ending in another arrangement of the same planes, which ranks 0.47 J/m² behind: electron barrier 0.87 eV, hole barrier 4.38 eV, dipole +0.90 eV and work of separation 0.82 J/m², with a bare ionisation energy of 7.90 eV for Mg₂GeO₄ and Mn–O nearest across (its joined cell's furthest atom, of Mn, moved 1.02 Å; less sure, for a rearranged bare slab)"], "bonding": "shortest distance across 1.94 Å (Mn–O, the film's atom first); contacts within 1.17 times their covalent radii and 0.7 Å of both atoms' shortest: Mn–O 4.2 per nm² at 1.94–1.95 Å, Bi–Ge 2.1 per nm² at 2.75 Å, Bi–Mg 8.4 per nm² at 3.14–3.32 Å", "magnetism": ["bulk MnBi is ferromagnetic, with 4.0 µB on Mn and 3.9 µB for each formula unit, which came lowest from 6 collinear starts in VASP's r²SCAN before it was relaxed, by 113 meV for each magnetic atom; longer and non-collinear orders weren't tried, and the real crystal's may differ", "in our DFT code's spheres, which differ from VASP's, its magnetic atoms nearest the interface have 3.4 to 4.1 µB on Mn, against 4.1 µB on Mn at the bare face; inside the slab they have 4.0 µB on Mn", "with spins started as in the bulk, the joined cell has 61.9 µB, and its parts 61.5"], "moments_of_the_structures_atoms_bohr_magnetons": [-0.0, 0.0, -0.0, 0.0, 0.0, 0.0, 0.0, -0.0, 0.0, 0.0, 0.0, 0.0, 0.0, 0.0, -0.0, -0.0, 0.0, 0.0, 0.0, 0.0, -0.0, 0.0, 0.0, 0.0, 0.0, 0.0, 0.0, -0.0, 0.0, -0.0, -0.0, -0.0, -0.0, 0.0, 0.0, 0.0, 0.0, 0.0, 0.0, 0.0, 0.0, 0.0, 0.0, -0.0, 0.0, 0.0, 0.0, 0.0, 0.0, 0.0, 0.0, 0.0, 0.0, 0.0, 0.0, 0.0, 0.0, 0.0, 0.0, 0.0, 0.0, 0.0, 0.0, 0.0, 0.0, 0.0, 0.0, 0.0, 0.0, -0.0, 0.0, 0.0, 0.0, 0.0, 0.0, 0.0, 0.0, 0.0, 0.0, 0.0, 0.0, 0.02, 0.0, 0.0, -0.0, 0.0, 0.0, 0.0, 0.0, 0.02, 0.0, -0.01, 0.01, -0.01, 0.01, 0.11, 0.0, 0.03, -0.2, 4.09, 4.09, -0.15, -0.15, 3.95, 3.95, -0.15, -0.14, 3.95, 3.95, -0.14, -0.16, 3.42, 3.41, -0.07, -0.2, 4.1, 4.1, -0.15, -0.15, 3.95, 3.95, -0.16, -0.16, 3.93, 3.94, -0.17, -0.17, 4.06, 4.07, -0.16], "structure": {"cell_A": [[5.813, 0.0, 0.0], [0.0, 8.221, 0.0], [0.0, 0.0, 50.4]], "symbols": "O Mg O Mg Mg Ge Ge O O O O O O Mg Mg O O Mg Mg Ge Ge O O O O O O Mg Mg O O Mg Mg Ge Ge O O O O O O Mg Mg O O Mg Mg Ge Ge O O O O O O Mg Mg O O Mg Mg Ge Ge O O O O O O Mg Mg O O Mg Mg Ge Ge O O O O O O Mg Mg O O Mg Mg Ge Ge O O O O O Mg O Bi Mn Mn Bi Bi Mn Mn Bi Bi Mn Mn Bi Bi Mn Mn Bi Bi Mn Mn Bi Bi Mn Mn Bi Bi Mn Mn Bi Bi Mn Mn Bi", "substrate_atoms": 98, "positions_from_the_learned_potential_A": [[2.91, 1.04, 7.39], [2.9, 7.4, 7.42], [2.9, 5.51, 7.48], [1.59, 5.01, 8.79], [4.22, 5.01, 8.79], [0.0, 8.01, 9.26], [2.9, 2.06, 8.77], [4.33, 3.07, 8.88], [4.4, 7.19, 8.79], [1.48, 3.07, 8.88], [1.41, 7.19, 8.79], [2.91, 5.16, 10.35], [5.81, 5.19, 10.2], [5.81, 3.1, 10.17], [2.91, 7.17, 10.3], [2.91, 0.98, 10.31], [5.81, 1.07, 10.38], [4.32, 1.07, 11.77], [1.49, 1.07, 11.77], [2.91, 4.1, 11.76], [5.81, 6.11, 11.74], [1.42, 7.19, 11.71], [1.44, 3.1, 11.77], [4.39, 7.2, 11.72], [4.37, 3.1, 11.77], [0.0, 1.03, 13.21], [2.91, 1.03, 13.21], [2.91, 7.19, 13.21], [5.81, 3.08, 13.21], [5.81, 5.14, 13.21], [2.91, 5.14, 13.21], [1.45, 5.14, 14.66], [4.36, 5.14, 14.66], [0.0, 0.0, 14.66], [2.91, 2.06, 14.66], [4.36, 3.08, 14.66], [4.36, 7.19, 14.66], [1.45, 3.08, 14.66], [1.46, 7.19, 14.66], [2.91, 5.14, 16.11], [5.81, 5.14, 16.11], [5.81, 3.08, 16.12], [2.91, 7.19, 16.12], [2.91, 1.03, 16.12], [5.81, 1.03, 16.12], [4.36, 1.03, 17.57], [1.45, 1.03, 17.57], [2.91, 4.11, 17.57], [0.0, 6.17, 17.57], [1.46, 7.2, 17.57], [1.45, 3.08, 17.57], [4.36, 7.2, 17.57], [4.36, 3.08, 17.57], [5.81, 1.03, 19.02], [2.91, 1.03, 19.02], [2.91, 7.19, 19.02], [0.0, 3.08, 19.02], [0.0, 5.14, 19.03], [2.91, 5.14, 19.03], [1.45, 5.14, 20.48], [4.36, 5.14, 20.48], [0.0, 0.0, 20.48], [2.91, 2.06, 20.48], [4.36, 3.08, 20.48], [4.36, 7.19, 20.48], [1.45, 3.08, 20.48], [1.46, 7.19, 20.48], [2.91, 5.14, 21.93], [0.0, 5.14, 21.93], [0.0, 3.08, 21.93], [2.91, 7.19, 21.93], [2.91, 1.03, 21.93], [0.0, 1.03, 21.93], [4.35, 1.04, 23.39], [1.46, 1.04, 23.39], [2.91, 4.09, 23.36], [5.81, 6.19, 23.34], [1.46, 7.2, 23.38], [1.45, 3.08, 23.4], [4.36, 7.21, 23.38], [4.36, 3.08, 23.39], [0.0, 0.99, 24.79], [2.91, 1.03, 24.99], [2.91, 7.19, 24.82], [0.0, 3.03, 24.94], [5.81, 5.16, 24.8], [2.91, 5.15, 24.8], [1.43, 5.13, 26.14], [4.38, 5.13, 26.14], [0.0, 8.19, 26.27], [2.91, 2.22, 26.38], [4.34, 3.2, 26.27], [4.32, 7.1, 26.3], [1.48, 3.2, 26.27], [1.5, 7.1, 26.3], [2.91, 6.29, 28.89], [2.91, 7.76, 27.64], [2.91, 1.48, 28.02], [2.91, 6.28, 43.01], [1.46, 0.12, 41.73], [4.36, 0.12, 41.73], [0.0, 2.17, 40.44], [2.91, 0.12, 39.16], [1.46, 2.17, 37.88], [4.36, 2.17, 37.88], [0.0, 0.12, 36.59], [2.91, 6.28, 35.31], [1.46, 0.12, 34.03], [4.36, 0.12, 34.03], [0.0, 2.17, 32.74], [2.91, 0.12, 31.46], [1.46, 6.28, 30.18], [4.36, 6.28, 30.18], [0.0, 0.12, 28.89], [2.91, 2.17, 43.01], [1.46, 4.23, 41.73], [4.36, 4.23, 41.73], [0.0, 6.28, 40.44], [2.91, 4.23, 39.16], [1.46, 6.28, 37.88], [4.36, 6.28, 37.88], [0.0, 4.23, 36.59], [2.91, 2.17, 35.31], [1.46, 4.23, 34.03], [4.36, 4.23, 34.03], [0.0, 6.28, 32.74], [2.91, 4.23, 31.46], [1.46, 2.17, 30.18], [4.36, 2.17, 30.18], [0.0, 4.23, 28.89]], "relaxed_positions_A": [[2.91, 1.04, 7.39], [2.9, 7.4, 7.42], [2.9, 5.51, 7.48], [1.59, 5.01, 8.79], [4.22, 5.01, 8.79], [0.0, 8.01, 9.26], [2.9, 2.06, 8.77], [4.33, 3.07, 8.88], [4.4, 7.19, 8.79], [1.48, 3.07, 8.88], [1.41, 7.19, 8.79], [2.91, 5.16, 10.35], [5.81, 5.19, 10.2], [5.81, 3.1, 10.17], [2.91, 7.17, 10.3], [2.91, 0.98, 10.31], [5.81, 1.07, 10.38], [4.32, 1.07, 11.77], [1.49, 1.07, 11.77], [2.91, 4.1, 11.76], [5.81, 6.11, 11.74], [1.42, 7.19, 11.71], [1.44, 3.1, 11.77], [4.39, 7.2, 11.72], [4.37, 3.1, 11.77], [0.0, 1.03, 13.21], [2.91, 1.03, 13.21], [2.91, 7.19, 13.21], [5.81, 3.08, 13.21], [5.81, 5.14, 13.21], [2.91, 5.14, 13.21], [1.45, 5.14, 14.66], [4.36, 5.14, 14.66], [0.0, 0.0, 14.66], [2.91, 2.06, 14.66], [4.36, 3.08, 14.66], [4.36, 7.19, 14.66], [1.45, 3.08, 14.66], [1.46, 7.19, 14.66], [2.91, 5.14, 16.11], [5.81, 5.14, 16.11], [5.81, 3.08, 16.12], [2.91, 7.19, 16.12], [2.91, 1.03, 16.12], [5.81, 1.03, 16.12], [4.36, 1.03, 17.57], [1.45, 1.03, 17.57], [2.91, 4.11, 17.57], [0.0, 6.17, 17.57], [1.46, 7.2, 17.57], [1.45, 3.08, 17.57], [4.36, 7.2, 17.57], [4.36, 3.08, 17.57], [5.81, 1.03, 19.02], [2.91, 1.03, 19.02], [2.91, 7.19, 19.02], [0.0, 3.08, 19.02], [0.0, 5.14, 19.03], [2.91, 5.14, 19.03], [1.45, 5.14, 20.48], [4.36, 5.14, 20.48], [0.0, 0.0, 20.48], [2.91, 2.06, 20.48], [4.36, 3.08, 20.48], [4.36, 7.19, 20.48], [1.45, 3.08, 20.48], [1.46, 7.19, 20.48], [2.91, 5.14, 21.93], [0.0, 5.14, 21.93], [0.0, 3.08, 21.93], [2.91, 7.19, 21.93], [2.91, 1.03, 21.93], [0.0, 1.03, 21.93], [4.36, 1.04, 23.41], [1.46, 1.04, 23.41], [2.91, 4.1, 23.37], [5.81, 6.19, 23.36], [1.45, 7.21, 23.38], [1.45, 3.08, 23.39], [4.36, 7.21, 23.38], [4.37, 3.08, 23.39], [0.0, 0.99, 24.87], [2.91, 1.03, 24.91], [2.91, 7.21, 24.83], [-0.0, 3.04, 24.95], [5.81, 5.16, 24.81], [2.91, 5.17, 24.8], [1.44, 5.14, 26.16], [4.37, 5.14, 26.17], [0.0, 8.21, 26.37], [2.91, 2.19, 26.32], [4.32, 3.2, 26.26], [4.33, 7.13, 26.31], [1.49, 3.2, 26.26], [1.48, 7.13, 26.31], [2.91, 6.1, 28.73], [2.91, 7.69, 27.66], [2.9, 1.39, 27.9], [2.91, 6.28, 42.97], [1.46, 0.12, 41.69], [4.36, 0.12, 41.69], [0.0, 2.17, 40.4], [2.91, 0.12, 39.12], [1.46, 2.17, 37.84], [4.36, 2.17, 37.84], [0.0, 0.12, 36.55], [2.91, 6.28, 35.27], [1.44, 0.11, 34.02], [4.38, 0.11, 34.02], [0.0, 2.16, 32.64], [2.91, 0.15, 31.52], [1.53, 6.17, 30.1], [4.29, 6.17, 30.1], [-0.0, 0.15, 29.11], [2.91, 2.17, 42.97], [1.46, 4.23, 41.69], [4.36, 4.23, 41.69], [0.0, 6.28, 40.4], [2.91, 4.23, 39.12], [1.46, 6.28, 37.84], [4.36, 6.28, 37.84], [0.0, 4.23, 36.55], [2.91, 2.17, 35.27], [1.43, 4.23, 34.03], [4.39, 4.23, 34.03], [0.0, 6.28, 32.6], [2.91, 4.17, 31.58], [1.52, 2.25, 30.02], [4.31, 2.25, 30.03], [0.0, 4.24, 28.8]], "largest_force_eV_per_A": 0.06}, "notes_on_the_results": {"warnings": ["Mg₂GeO₄'s bare levels, and so the dipole, are those of its partly filled plane, and may be far from a real surface's. So may the line-up, where the crystals hardly bond.", "The joined cell has rearranged, moving an atom of O in Mg₂GeO₄ by 1.4 Å, and another search could end elsewhere.", "The crystals have begun to react or mix, and the values include that. These atoms have lost at least half of their shortest bonds to their own crystal, and are bonded to the other: 1 O of Mg₂GeO₄ (from Mg to Mn).", "Alone, the slab of Mg₂GeO₄ has rearranged, moving an atom of O by 1.5 Å. Its bare levels are that slab's, and the work is measured against it."]}, "run_times": ["structure search with the learned potential PET-MAD and D3 (130 atoms): 407 s on 16 vCPUs (AMD EPYC).", "r²SCAN+rVV10 potentials and edges of a bulk crystal in our DFT code (14 atoms): 4 s on 16 vCPUs (AMD EPYC).", "HSE06 band edges of a bulk crystal in our DFT code (14 atoms): 12 s on 16 vCPUs (AMD EPYC).", "r²SCAN+rVV10 relaxation of a slab in our DFT code, 5 runs (32 to 130 atoms): 79 to 2,571 s each on 16 vCPUs (AMD EPYC, Intel Xeon).", "r²SCAN+rVV10 single point of a slab in our DFT code, 2 runs (130 atoms): 276 to 398 s each on 60 vCPUs (Intel Xeon).", "r²SCAN+rVV10 single point of a slab in our DFT code, 3 runs (32 to 98 atoms): 89 to 150 s each on 16 vCPUs (Intel Xeon)."]}